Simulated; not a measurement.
{"property": "nucleation of a metal on a surface: a small cluster, flat against heaped", "metal": "Rh", "atoms": 5, "substrate": "hydroxylated α-Al₂O₃(0001), with 15.3 bridging OH per nm²", "series": ["Rh clusters on hydroxylated α-Al₂O₃(0001), with 15.3 bridging OH per nm², by the number of atoms", "Clusters of 5 atoms on hydroxylated α-Al₂O₃(0001), with 15.3 bridging OH per nm², by the metal", "Clusters of 5 Rh atoms, by the substrate"], "slab": "The slab was cut from the bulk crystal, with 4 Al–O₃–Al layers, of which the lowest is held. Each outer Al was replaced by three H. Its back is bare and relaxed. Its cell has 154 atoms.", "method": "Plane-wave PAW DFT, with a dipole correction, a 2×2 k-mesh and 0.03 eV of Gaussian smearing, from which the energies are extrapolated to none. r²SCAN+rVV10 (cutoff 570 eV) chose the structures. PBEsol (510 eV) and rev-vdW-DF2 (510 eV) relaxed those again wherever they give a value, with no wider search. All are on r²SCAN+rVV10's lattice. In the DFT code each final energy had a search for lower electronic states with collinear spins, which doesn't try every magnetic order. There is no spin–orbit, zero-point or thermal term, and no vibrations were calculated. The free atom is in each method's lowest state, which needn't be the real atom's.", "search": "The learned potentials PET-MAD-S v1.6.0 and PET-OMat-S v1.0.0 (with D3) and a third one relaxed 510 random, grown and altered starts, and any that split or came within 4.3 Å of its periodic image was dropped. r²SCAN+rVV10 at 450 eV on a 1×1 k-mesh shifted off Γ began to relax 18 of their low structures, and went on with 4, of which 2 had the full settings. A potential also chose some of the relaxations' steps, but every structure here ends on DFT's own forces (at most 0.06 eV/Å, or 0.08 in the other relaxed methods). In PBEsol the lone adatom is a lower one, at another site or spin than the one that is printed, from a separate search for its diffusion in the same cell. The clusters had no such search, so that is left out of the agreement on the binding's sign.", "definitions": "A cluster is heaped if an atom sits on top of others, or stands over 1.2 Å above one and clearly further from the slab, so an upright one counts. Any other is called flat, and can be tilted, puckered or even three-dimensional. Either may be a saddle. One under which a bond of the slab has parted counts apart, as reacted. Reactions, alloying and defects weren't searched for. But for their difference, the energies are of the lower of flat and heaped, and a positive binding is a gain.", "known_errors": "This method missed our own marks against measurements. In r²SCAN+rVV10, dimers' binding on metals had a median error of 47% (0.09 eV; always guessing the measured median gives 34%), too strong in 6 of 14, with the right sign in 10 of 11 changes over 0.1 eV. Lone atoms' binding, nearly all on metals, had a median error of 26% (0.53 eV; always guessing the measured median gives 15%), too strong in 21 of 26, with the right sign in 48 of 62 changes over 0.1 eV. Whether the flat cluster of six is the lower gave the observed wetting in 50 of 59 pairs, and wrongly said 'wets' in 9 and 'does not wet' in 0, while guessing that metals alone are wetted gets 50. No nitride, silica or passivated face was among these. A search of twice the effort from another seed, on 25 random pairs of this sort, ended over 0.1 eV lower for 8 of 129 structures and as much higher for 1 (by at most 1.2 eV, or 11% of that one's binding against free atoms). It found 6 forms that the first hadn't, and missed 3. With a denser mesh (and a metal one layer thicker) or a wider sheet, the binding per atom of 12 clusters of four against free atoms moved by at most 0.09 eV (2%). Heaped less flat moved by at most 0.11 eV (10% of its mean size), but for one case whose new search missed the lowest heap, by 2.0 eV.", "doubts": ["Some of these results are doubtful; see the notes after them."], "energies_eV": {"binding per atom, against lone adatoms": {"r²SCAN+rVV10": 2.01, "PBEsol": 2.28, "rev-vdW-DF2": 2.13}, "binding of the last atom, against a lone adatom": {"r²SCAN+rVV10": 2.89, "PBEsol": 3.56, "rev-vdW-DF2": 3.27}, "energy per atom over the bulk metal": {"r²SCAN+rVV10": 2.67, "PBEsol": 2.81, "rev-vdW-DF2": 2.61}, "binding per atom, against free atoms": {"r²SCAN+rVV10": 3.12, "PBEsol": 3.87, "rev-vdW-DF2": 3.5}, "binding against two clusters, of 3 and 2 atoms": {"r²SCAN+rVV10": 3.9, "PBEsol": 4.55, "rev-vdW-DF2": 4.09}}, "agreement_on_the_sign": {"binding per atom, against lone adatoms": "all 2 methods agree"}, "forms_not_found": {"flat": "Of the flat structures that r²SCAN+rVV10 followed, 7 became heaped."}, "structures_in_r²SCAN+rVV10": {"surface_cell_ang": [[12.58, 0.0], [-6.29, 10.89]], "heaped": {"shape": "three-dimensional", "raised_atoms": 3, "distances_between_neighbours_ang": [2.35, 2.36, 2.36, 2.38, 2.55, 2.56, 2.57, 2.59], "each_atom's_nearest_in_the_slab_ang": ["O 2.20, H 2.46", "H 2.59", "H 4.19", "H 4.34", "O 2.19"], "heights_over_the_clean_slab's_highest_atom_but_H_ang": [2.13, 3.33, 4.49, 4.47, 2.11], "largest_move_of_a_slab_atom_but_H_ang": 0.13, "bader_charge_e": -0.04, "atoms'_Hirshfeld_moments_muB": [0.7, 1.4, 1.1, 1.1, 0.7], "moment_of_the_cell_muB": 5.0, "highest_filled_and_lowest_empty_level_on_the_mesh_from_the_vacuum_eV": [-3.62, -3.19], "binding_within_the_cluster_lifted_off_and_frozen_eV": 13.11, "binding_of_that_frozen_cluster_to_the_slab_eV": 2.47, "distance_to_its_periodic_image_ang": 10.4, "atoms_from_its_middle_ang": ["Rh 0.54 1.15 -1.18", "Rh -1.54 0.20 0.03", "Rh 0.54 1.10 1.18", "Rh 0.24 -1.23 1.16", "Rh 0.22 -1.21 -1.20"], "nearest_slab_atoms_ang": ["O -0.03 -1.25 -3.37", "O 0.78 1.37 -3.35", "H -1.57 1.01 -2.44", "H -0.85 -0.72 -3.48", "H 1.52 2.01 -3.40", "H -0.73 3.04 -2.46", "H -0.80 -3.41 -2.45", "H 2.70 -0.46 -2.44", "H -2.38 -1.22 -2.86", "O -1.79 0.83 -3.38", "O 1.57 -3.30 -3.32", "H 2.32 -2.69 -3.26", "O 2.66 -0.67 -3.38", "Al 1.17 -0.19 -4.27"]}}, "lone_adatom": {"binding_against_the_free_atom_eV": {"r²SCAN+rVV10": 1.11, "PBEsol": 1.59, "rev-vdW-DF2": 1.37}, "in_r²SCAN+rVV10": {"each_atom's_nearest_in_the_slab_ang": ["O 2.09, H 2.30"], "heights_over_the_clean_slab's_highest_atom_but_H_ang": [2.0], "largest_move_of_a_slab_atom_but_H_ang": 0.07, "bader_charge_e": -0.02, "atoms'_Hirshfeld_moments_muB": [1.0], "moment_of_the_cell_muB": 1.0, "highest_filled_and_lowest_empty_level_on_the_mesh_from_the_vacuum_eV": [-3.63, -2.5]}}, "free_atom's_unpaired_electrons": {"r²SCAN+rVV10": 3.0, "PBEsol": 3.0, "rev-vdW-DF2": 3.0, "HSE06+D3(BJ)": 3.0}, "bulk_metal_cohesive_energy_eV": {"r²SCAN+rVV10": 5.79, "PBEsol": 6.67, "rev-vdW-DF2": 6.11}, "clean_slab_in_r²SCAN+rVV10": {"band_edges_from_the_vacuum_on_a_3x3_mesh_through_Gamma_eV": [-5.57, -0.57]}, "other_runs": "Those of the lone adatom, the clean slab and the other references are in this pair's record of two atoms, and each smaller cluster's in its own.", "notes_on_the_results": {"doubts": ["The lone adatom is only metastable. A separate search found one that stretches or opens a bond of the surface, and is more strongly bound by 0.12 eV in PBEsol (7% of its binding) and 0.44 eV in r²SCAN+rVV10 (28% of its binding)."]}, "run_times": ["relaxations with a learned potential, and not DFT, 4 runs (159 atoms): 2 to 50 s each on one shared H100.", "search for a cluster's structures on the learned potential PET-MAD-S v1.6.0 (159 atoms): 1,808 s on 8 vCPUs (AMD EPYC).", "search for a cluster's structures on the learned potential PET-OMat-S v1.0.0 (159 atoms): 1,454 s on 8 vCPUs (AMD EPYC).", "r²SCAN+rVV10 points of a first look at a cluster (first steps chosen on PET-MAD-S v1.6.0, corrected to them), in the DFT code, 7 runs (159 atoms): 171 to 573 s each on 8 vCPUs (AMD EPYC, Intel Xeon).", "r²SCAN+rVV10 points of a first look at a cluster (first steps chosen on PET-OMat-S v1.0.0, corrected to them), in the DFT code, 5 runs (159 atoms): 188 to 452 s each on 8 vCPUs (AMD EPYC).", "r²SCAN+rVV10 points of a first look at a cluster, in the DFT code, 6 runs (159 atoms): 166 to 296 s each on 8 vCPUs (AMD EPYC, Intel Xeon).", "r²SCAN+rVV10 points that relax a cluster, in the DFT code, 3 runs (159 atoms): 137 to 486 s each on 8 vCPUs (AMD EPYC, Intel Xeon).", "r²SCAN+rVV10 points that relax a cluster (first steps chosen on PET-MAD-S v1.6.0, corrected to them), in the DFT code (159 atoms): 381 s on 8 vCPUs (Intel Xeon).", "r²SCAN+rVV10 points that relax a cluster, with the search for lower states (first steps chosen on PET-MAD-S v1.6.0, corrected to them), in the DFT code (159 atoms): 1,543 s on 16 vCPUs (AMD EPYC).", "r²SCAN+rVV10 points that relax a cluster, with the search for lower states, in the DFT code (159 atoms): 1,495 s on 16 vCPUs (AMD EPYC).", "PBEsol points that relax a cluster, with the search for lower states (first steps chosen on PET-MAD-S v1.6.0, corrected to them), in the DFT code (159 atoms): 660 s on 16 vCPUs (AMD EPYC).", "rev-vdW-DF2 points that relax a cluster, with the search for lower states (first steps chosen on PET-MAD-S v1.6.0, corrected to them), in the DFT code (159 atoms): 905 s on 16 vCPUs (AMD EPYC).", "r²SCAN+rVV10 single points of a cluster lifted off its slab, with the search for lower states, in the DFT code (5 atoms): 626 s on 8 vCPUs (Intel Xeon)."]}